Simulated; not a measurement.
{"series": "Adsorption of oxidants on hydroxylated rutile SnO₂(110), with 4.7 terminal OH and 4.7 bridging OH per nm²", "what_changes": "the oxidant", "about": "These values are gathered from the members' own records, and the series may have further members that aren't given here. A pair of members is compared in the methods that have both. The methods disagree on it if two put it in opposite orders, each by more than any stated margin, and it's otherwise too close to tell if one is within that margin. Signs are counted likewise. A percentage is null where the mean size is within the margin. Agreement between methods doesn't show that they're right.", "quantities": [{"quantity": "adsorption energy, in eV", "methods_and_checks": ["Plane-wave PAW DFT, with one adsorbate in a periodic slab's cell. A learned potential proposed the poses, r²SCAN+rVV10 relaxed the best, and the other functionals took its lowest structure, which they relaxed again on metals and left as it was elsewhere, so another form may be lower in them. Each value is for the lowest structure found in which the adsorbate stays whole, counted from the clean slab and the free adsorbate, and is negative for binding. A member that reacted in every start, or in effect in its lowest structure, is missing. Reactions weren't searched for and no barrier was calculated, so a member with no remark on a lower product may be only metastable too. Members can also differ in their cell, as each one's coverage shows, and unlike surfaces in their slab's thickness and in how fully they're ended."], "members": [{"member": "H2O2", "note": "0.8 per nm²; hydrogen-bonded; its class is unchecked against measurements", "r²SCAN+rVV10": -0.66, "rev-vdW-DF2": -0.61, "RPBE-D3": -0.52, "HSE06-D3": -0.62, "ωB97M-V": -0.59}, {"member": "O2", "note": "0.8 per nm²; no bond to the surface; its class is unchecked against measurements", "r²SCAN+rVV10": -0.15, "rev-vdW-DF2": -0.1, "RPBE-D3": -0.1, "HSE06-D3": -0.12, "ωB97M-V": -0.14}, {"member": "O3", "note": "0.8 per nm²; hydrogen-bonded; its class is unchecked against measurements", "r²SCAN+rVV10": -0.3, "rev-vdW-DF2": -0.23, "RPBE-D3": -0.18, "HSE06-D3": -0.2, "ωB97M-V": -0.24}, {"member": "N2O", "note": "0.8 per nm²; no bond to the surface; its class is unchecked against measurements", "r²SCAN+rVV10": -0.29, "rev-vdW-DF2": -0.22, "RPBE-D3": -0.22, "HSE06-D3": -0.27, "ωB97M-V": -0.3}, {"member": "CO2", "note": "0.8 per nm²; hydrogen-bonded; its class is unchecked against measurements", "r²SCAN+rVV10": -0.32, "rev-vdW-DF2": -0.24, "RPBE-D3": -0.24, "HSE06-D3": -0.3, "ωB97M-V": -0.32}], "agreement": {"margin": 0.05, "all methods": {"on_each_member's_sign": {"agree": 5, "disagree": 0}, "on_each_pair's_order": {"agree": 7, "disagree": 0, "too_close_to_tell": 3}}, "rev-vdW-DF2 against r²SCAN+rVV10": {"on_each_member's_sign": {"agree": 5, "disagree": 0}, "on_each_pair's_order": {"agree": 7, "disagree": 0, "too_close_to_tell": 3}, "mean_difference": 0.064, "mean_absolute_difference_as_percent_of_the_mean_size": 18.6, "mean_absolute_difference_in_changes_between_members_as_percent_of_their_mean_size": 7.6}, "RPBE-D3 against r²SCAN+rVV10": {"on_each_member's_sign": {"agree": 5, "disagree": 0}, "on_each_pair's_order": {"agree": 7, "disagree": 0, "too_close_to_tell": 3}, "mean_difference": 0.092, "mean_absolute_difference_as_percent_of_the_mean_size": 26.7, "mean_absolute_difference_in_changes_between_members_as_percent_of_their_mean_size": 21.9}, "HSE06-D3 against r²SCAN+rVV10": {"on_each_member's_sign": {"agree": 5, "disagree": 0}, "on_each_pair's_order": {"agree": 7, "disagree": 0, "too_close_to_tell": 3}, "mean_difference": 0.042, "mean_absolute_difference_as_percent_of_the_mean_size": 12.2, "mean_absolute_difference_in_changes_between_members_as_percent_of_their_mean_size": 17.1}, "ωB97M-V against r²SCAN+rVV10": {"on_each_member's_sign": {"agree": 5, "disagree": 0}, "on_each_pair's_order": {"agree": 7, "disagree": 0, "too_close_to_tell": 3}, "mean_difference": 0.026, "mean_absolute_difference_as_percent_of_the_mean_size": 8.7, "mean_absolute_difference_in_changes_between_members_as_percent_of_their_mean_size": 21.0}}}]}